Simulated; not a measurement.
{"formula": "La5Sn3N", "space_group": "C2/m", "property": "Bader charges", "method": {"name": "r²SCAN, with Bader's analysis of the density", "program": "our DFT code", "known_error": "In our tests on over 100 crystals, our DFT code's and VASP's mean charges of an element differed by 0.01 e in the median, and by about 0.3 e at most, in perchlorates, where our DFT code's match a calculation with all the electrons."}, "notes": ["Sites are numbered by element in the order of the structure's list, and are given only where an element's atoms differ by 0.05 e or more.", "A Bader charge is not an oxidation state: in a salt it's usually smaller, and in an alloy it also counts how the atoms share the space.", "Our own script averages the atoms' charges, and gives any maximum of the density on a bond between two like atoms of a non-metal or metalloid to those atoms.", "Electrons between the atoms, as in an electride, count as an atom's unless the density has a maximum there.", "The values leave out spin–orbit coupling."], "structure": {"cell": {"a": 9.441, "b": 16.335, "c": 6.93, "beta": 89.68}, "sites": [["La", "4g", 0, 0.3233, 0], ["La", "4h", 0, 0.3435, 0.5], ["La", "4i", 0.2137, 0, 0.238], ["La", "8j", 0.1076, 0.1073, 0.7438], ["Sn", "4i", 0.4059, 0, 0.7743], ["Sn", "8j", 0.2026, 0.2026, 0.2623], ["N", "2a", 0, 0, 0], ["N", "2c", 0, 0, 0.5]], "relaxed_in": "r²SCAN", "starting_structure": "a guess, made by putting other elements into another crystal's structure, and relaxing or resizing it with learned potentials"}, "values": {"mean_charges_e": {"La": 1.43, "Sn": -1.78, "N": -1.8}, "charges_of_unlike_sites_e": {"La1": 1.27, "La2": 1.28, "La3": 1.53, "La4": 1.53}, "mean_basin_volumes_Å3": {"La": 24.7, "Sn": 42.2, "N": 17.0}}, "ground_state": {"method": "r²SCAN", "program": "our DFT code", "energy_above_hull_meV_per_atom": 7, "magnetic_order": "none"}, "run_times": {"this_property": ["Our DFT code, r²SCAN single point with Bader charges (18 atoms, 162 k-points): 17 s on 16 vCPUs (AMD EPYC)."]}}